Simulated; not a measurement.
{"reaction": "RhCl(CO)2 + Al(N(CH3)2)3 → Rh(N(CH3)2)(CO)2 + Al(N(CH3)2)2Cl", "what": "Exchange of ligands in the gas: Cl on Rh changes places with N(CH3)2 on the Al of Al(N(CH3)2)3.", "about": "One reaction of two uncharged molecules in the gas. The first is a precursor for atomic layer or chemical vapour deposition, a fragment of one or the product of its earlier exchanges, and the other a co-reactant, etchant, by-product or radical that it may meet. Such reactions run where doses overlap, and are only analogues of those on a surface. The reaction was listed by rule, so the same pair may react faster in another way, and its molecules may never have been made. Each is taken as a monomer, though some, such as BH3 and many of Al's, dimerise. Formulas show which atoms are joined, and no multiple bonds.", "method": {"program": "PySCF 2.15.1, in Gaussian basis sets with density fitting. Elements beyond Kr have scalar-relativistic core potentials, and lighter ones no relativity.", "search": "The learned potential OrbMol-v2 searched each molecule's shapes, conformers and spins. It sought the path from random guesses with the bonds half made, and by drawing the free molecules together, and followed each saddle down on both sides. Isomers of one complex are taken to interconvert freely.", "structures": "The lowest few forms of each molecule and the lowest path's saddles were relaxed in ωB97X-D3(BJ), in def2-TZVP with def2-SVP on C and H. So were that path's intermediates, and the reactants' complex and the deepest one where the potential binds them by over 34 kJ/mol, in one whole spin. That functional also gave the harmonic vibrations (by finite differences), the dipoles, the Mayer bond orders and the Hirshfeld charges, whose free atoms are spherical, spin-restricted Hartree–Fock ones.", "energies": "Single points on those structures in def2-TZVPD, with no counterpoise correction. ωB97M-V is the main method, and each molecule has the spin that is lowest in it. Open shells are unrestricted, and so is a singlet saddle, pair's complex or molecule with a partly filled d shell, where ωB97X-D3(BJ) finds that lower. Those states were tested for stability only in that functional, from which the others start. The d⁰ molecules of Cr, Ru and Os were tested too, unless a doubt says otherwise, but are taken as open shells only where all four functionals prefer that by 8 kJ/mol or more, since exact exchange favours it. Other singlet molecules are restricted and untested. r²SCAN has no exact exchange, and usually puts barriers too low. Spin–orbit coupling is left out, but for the levels of free O, OH and halogen atoms, which are from separate first-order PBE0 runs in our DFT code.", "thermal_terms": "Ideal gases at 1 bar, of rigid rotors with unscaled harmonic vibrations, each in one conformer. The entropy of modes under about 100 cm⁻¹ is damped by Grimme's formula. All the methods share these terms.", "rates": "Transition-state theory from the free reactants over each saddle, with Eckart's tunnelling. That is in series with their meeting, as hard spheres 5 Å across, and with the products' parting, by detailed balance with such a meeting (or for a single product, with its falling apart at kT/h). They're forward rates, in the limit of high pressure, with any complex in a steady state. An error of 10 kJ/mol changes one eightfold at 300 °C. The shared entropies' error can be tenfold too, and isn't in the spread."}, "known_errors": ["Against measurements on small molecules, ωB97M-V missed three of our five marks. Its reaction enthalpies are off by 7 kJ/mol on average (8%) in 27 cases with no transition metal, which passed, and by 20 (24%) in 14 with one, which missed. Its 16 rates of abstraction are off threefold on average, which passed. Its 12 other rates are off twentyfold, and their changes between like cases by 106%, which missed. The worst are its only two of transition metals: Ti(NMe2)4 with NH3 is ten million times too slow, for no known reason, and Fe(CO)4 with H2, which changes spin, 20,000 times too fast. Its 20 activation energies are off by 7 kJ/mol (42%), which missed. In that order CCSD(T), which lacks that Ti case, is off by 6%, 16%, elevenfold, eightfold and 21%. Four more cases have no calculated rate. Nearly all the rates are of silanes and germanes, and none is of Mo, W, Ru, Rh or Ir, nor of an exchange between centres, a silylation, an addition to an oxo or a transfer of O.", "In 47 random cases with a rate, most of them small, a separate search from other random starts gave one over ten times higher in 1 (2%), by 300,000 times, and over ten times lower in 2.", "DFT refines only the potential's lowest saddle for a stage, unless that fails. "], "molecules": {"RhCl(CO)2": {"spin": "singlet", "reacting_bonds": ["Rh–Cl 2.24 Å, order 0.84"], "charges_e": ["Rh +0.27"], "dipole_D": 3.4, "symmetry_number": 1}, "Al(N(CH3)2)3": {"spin": "singlet", "reacting_bonds": ["Al–N 1.78 Å, order 1.11"], "charges_e": ["Al +0.58"], "dipole_D": 0.0, "symmetry_number": 6}, "Rh(N(CH3)2)(CO)2": {"spin": "singlet", "reacting_bonds": ["Rh–N 1.91 Å, order 0.80"], "charges_e": ["Rh +0.22"], "dipole_D": 1.55, "symmetry_number": 1}, "Al(N(CH3)2)2Cl": {"spin": "singlet", "reacting_bonds": ["Al–Cl 2.10 Å, order 1.13"], "charges_e": ["Al +0.57"], "dipole_D": 2.26, "symmetry_number": 2}}, "reaction_enthalpy_at_298_K_kJ_mol": {"ωB97M-V": -6.8, "PW6B95-D3(BJ)": -14.6, "PBE0-D3(BJ)": -20.2, "r²SCAN-D4": -33.4, "range": "26.6 kJ/mol, 142% of their mean size", "signs": "agree"}, "of_which_zero_point_kJ_mol": 0.3, "reaction_entropy_at_298_K_J_mol_K": 10.9, "ωB97M-V_reaction_free_energy_at_1_bar_kJ_mol": {"100 °C": -10.7, "200 °C": -11.6, "300 °C": -12.4, "400 °C": -13.2}, "paths": [{"whole_spin": "singlet", "tries": 100, "path": "The lowest found. A lower one may exist.", "stages": [{"no_barrier": "On the potential the free reactants can fall together into an intermediate with both the old and the new bonds with no barrier. ωB97X-D3(BJ) single points at 27 places on that approach, from +6 to -275 kJ/mol over those molecules in their lowest spins, show none over 4 kJ/mol, though one between two of them wouldn't show, and that functional and basis tend to bind more than ωB97M-V does."}, {"no_barrier": "On the potential the free products can fall together into an intermediate with both the old and the new bonds with no barrier. ωB97X-D3(BJ) single points at 15 places on that approach, from +4 to -265 kJ/mol over those molecules in their lowest spins, show none over 4 kJ/mol, though one between two of them wouldn't show, and that functional and basis tend to bind more than ωB97M-V does."}], "lowest_complexes_found": [{"what": "the products' complex", "enthalpy_over_the_free_reactants_at_298_K_kJ_mol": {"ωB97M-V": -292.2, "PW6B95-D3(BJ)": -282.6, "PBE0-D3(BJ)": -288.7, "r²SCAN-D4": -292.4, "range": "9.8 kJ/mol, 3% of their mean size", "signs": "agree"}, "entropy_at_298_K_J_mol_K": -215.4, "parting": ["Rh–Cl 3.86 Å, order 0.00", "Al–N 1.91 Å, order 0.73"], "forming": ["Rh–N 2.13 Å, order 0.39", "Al–Cl 2.15 Å, order 1.12"], "other_bonds_between_the_two": ["Rh–N 2.13 Å, order 0.39"], "charge_on_the_first_reactants_atoms_e": -0.05}, {"what": "an intermediate with both the old and the new bonds", "enthalpy_over_the_free_reactants_at_298_K_kJ_mol": {"ωB97M-V": -237.7, "PW6B95-D3(BJ)": -232.2, "PBE0-D3(BJ)": -234.7, "r²SCAN-D4": -236.8, "range": "5.5 kJ/mol, 2% of their mean size", "signs": "agree"}, "entropy_at_298_K_J_mol_K": -198.5, "parting": ["Rh–Cl 2.40 Å, order 0.52", "Al–N 1.93 Å, order 0.66"], "forming": ["Rh–N 2.09 Å, order 0.42", "Al–Cl 2.28 Å, order 0.64"], "charge_on_the_first_reactants_atoms_e": 0.08}, {"what": "the reactants' complex", "enthalpy_over_the_free_reactants_at_298_K_kJ_mol": {"ωB97M-V": -159.8, "PW6B95-D3(BJ)": -159.6, "PBE0-D3(BJ)": -161.3, "r²SCAN-D4": -168.0, "range": "8.4 kJ/mol, 5% of their mean size", "signs": "agree"}, "entropy_at_298_K_J_mol_K": -201.4, "parting": ["Rh–Cl 2.32 Å, order 0.81", "Al–N 1.88 Å, order 0.76"], "forming": ["Rh–N 2.14 Å, order 0.34", "Al–Cl 4.06 Å, order 0.00"], "other_bonds_between_the_two": ["Rh–Al 2.57 Å, order 0.33"], "charge_on_the_first_reactants_atoms_e": -0.03}]}], "rates": {"no_saddle": "The methods enter only by the reaction's free energy, so their agreement says nothing of the rate's error.", "°C": [100, 200, 300, 400], "log10_rate_constant_cm3_per_molecule_and_s": {"ωB97M-V": [-9.6, -9.6, -9.6, -9.5], "PW6B95-D3(BJ)": [-9.6, -9.6, -9.5, -9.5], "PBE0-D3(BJ)": [-9.6, -9.6, -9.5, -9.5], "r²SCAN-D4": [-9.6, -9.6, -9.5, -9.5], "range": [0.0, 0.0, 0.1, 0.0]}, "ωB97M-V_log10_chance_per_collision": [0.0, 0.0, 0.0, 0.0], "ωB97M-V_limited_at_300_°C_by": "the reactants' meeting, so this is only a ceiling, and the need to line up can make the real rate far lower"}, "doubts": ["Some of these results are doubtful; see the notes after them."], "notes_on_the_results": {"doubts": ["At 100 °C and 1 bar a complex's free energy in ωB97M-V is 201 kJ/mol under both the free reactants' and the products'. So once collisions have cooled it the pair can be held there, and the products may come far more slowly than this rate, which counts only free reactants."]}, "run_times": ["search over shapes, conformers and spins, with the learned potential OrbMol-v2, 3 runs (6 to 20 atoms): 26 to 57 s each on 4 vCPUs (AMD EPYC, Intel Xeon).", "ωB97X-D3(BJ) relaxations and vibrations, and single points in four functionals, in PySCF, 2 runs (6 to 28 atoms): 1,302 to 1,873 s each on 16 vCPUs (AMD EPYC).", "search over shapes, conformers and spins, with the learned potential OrbMol-v2 (28 atoms): 123 s on 16 vCPUs (AMD EPYC).", "ωB97X-D3(BJ) relaxations and vibrations, and single points in four functionals, in PySCF, 2 runs (14 to 20 atoms): 1,005 to 1,652 s each on 8 vCPUs (AMD EPYC).", "search for a reaction's path, with the learned potential OrbMol-v2 (34 atoms): 1,406 s on 16 vCPUs (AMD EPYC).", "ωB97X-D3(BJ) single points along a path, in PySCF, 2 runs (34 atoms): 1,978 to 4,298 s each on 32 vCPUs (AMD EPYC).", "ωB97X-D3(BJ) relaxation of a complex, its vibrations, and single points in four functionals, in PySCF, 3 runs (34 atoms): 5,360 to 7,629 s each on 32 vCPUs (AMD EPYC)."]}